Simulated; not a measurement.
{"film": "amorphous In–Ga–Zn oxide (In:Ga:Zn = 2:1:1)", "defect": "one H in an oxygen vacancy", "series": "Single H atoms in oxygen vacancies in amorphous In–Ga–Zn oxide (In:Ga:Zn = 2:1:1), from site to site", "method": "Plane-wave PAW DFT in our DFT code, at the one k-point (¼, ¼, ¼) and at the film's own fixed lattice. r²SCAN found the structures, with the middle of a smooth cutoff at 330 eV in the searches and then at 540 eV. HSE06, DD-PBE0 and HISS are single points at those structures, at 510 eV. DD-PBE0 has 1/ε∞ = 0.267 of exact exchange, by the film's calculated ε∞, and HISS is a double range-separated hybrid. An even number of electrons was relaxed without spin, and then tested for a lower magnetic state in r²SCAN, but in the hybrids only at saddles with a narrow gap. \"HSE06, relaxed\" is no single point, but has each structure converged again in HSE06. At each charge DFT relaxed starting structures about the site, and for a full shell that stayed there a learned potential proposed more. The lowest form at the site was taken, which needn't be the lowest in the cell. Where hops were searched, it then settled, step by step, into any lower minimum that it reaches with its electrons kept, either over less than 0.2 eV or, if that minimum is no hop away, by a way no higher than its lowest hop. Values are for the settled form unless they say otherwise. Only forms with the H on metal were searched, and a hydroxyl beside trapped electrons may lie lower. Further electrons count as the defect's if a metal within 4.2 Å of the H has a good share of them, so their trap may be a new bond beside it. Some starts at −1 moved metals or an O by 1 to 3 Å to make room for one, and how fast such a form arises is unknown. The learned potential followed up only the first round of those starts, and only where that gave a new or lower form. A hop moves an O or H by over 1.5 Å to another site, or changes what an H is bonded to. It keeps any trapped electrons at every minimum and saddle on its way, and in r²SCAN has a barrier back of at least 0.15 eV. Its barrier is r²SCAN's highest saddle over the start, with no zero-point energy or correction for images. Where it has several, those within 0.1 eV of that one were tested too, and some lower ones, as where its prefactor is large. Its rate adds the waiting time over any of them that lengthens the wait by a quarter or more in some method. An untested one may still be the slowest. A rate is along that one way, and counts no time in any minimum but the start. A hop's end may fall further. A single hop may be undone, so these aren't the activation energies of diffusion. Climbing-image nudged elastic bands (NEBs) ran towards the likeliest neighbouring minima. A saddle was sought at each hump, and any that converged was relaxed down both sides, until saddles, or NEBs with no hump, joined the two ends, or a few rounds had run. The lowest hops found are given, with each sort of end in turn. Rates are from harmonic transition-state theory with quantum modes and no thermal expansion, times Skodje and Truhlar's tunnelling factor for a parabolic barrier. A prefactor is one saddle's rate divided by exp(−barrier/kT), so it includes the zero-point energy, which the barrier leaves out. Every method's rate has r²SCAN's prefactor, in which any other mode within 15 cm⁻¹ of zero counts as 15. The modes are the whole cell's, at the lower cutoff. Structures and charges are r²SCAN's. In, Ga and Zn count as bonded to O within 2.65, 2.35 and 2.5 Å, and to H within 2.45, 2.2 and 2.25. A bond to O is broken or made if it passes that by 0.15 Å on both sides. Coordinates are in Å from the O, the vacant site, the H or the middle of two H.", "film's_making": "The film is modelled by 8 cubic, periodic and stoichiometric cells of 171 atoms, with no surface and no hydrogen of their own. A learned potential cooled each from a melt, at 10 K/ps from 1,900 to 700 K, at no pressure. r²SCAN relaxed the cells to zero pressure, though a cube keeps a shear stress of about 1 GPa, and aged them: it put a vacancy (neutral, and +2) or a proton at each O, or a hydride beside each metal atom, relaxed, undid that and relaxed again, and kept any form that was over 0.04 eV lower with no O–O or metal–metal bond. A wider search can still find lower ones. A sputtered or ALD film isn't made so, and its structure may differ.", "known_errors": "At 34 sites r²SCAN's search was repeated with twice the effort and another seed. Of their 50 lowest barriers, 37 stayed within 0.05 eV. The rest moved by a median of 24%, and three several-fold, mostly as the defect began in another form. At the full cutoff and with opposite finite differences, 12 hops' r²SCAN prefactors moved by 0.08 of a decade (root mean square; 20%), but the harmonic approximation itself wasn't tested. Converged again in cells eight times as large, in r²SCAN at the lower cutoff, 61 barriers moved by 0.10 eV (root mean square; 12% of their mean), and most where the defect rearranges the film widely. Nine more had saddles whose filled level lay over r²SCAN's conduction edge or within 0.3 eV of it, and at least four of those ionised. Even with their electrons kept at the defect, the nine fell by 25% on average (17% in HSE06 at those structures), and two by over 75%. At the same structures, 31 r²SCAN barriers differed in VASP by 0.05 eV (root mean square; 6%). Against the RPA at the same structures, 36 barriers of defects with H were on average 12% lower in r²SCAN, and 7 to 8% in HSE06 and DD-PBE0, while HISS's scattered by 12%. For 24 of bare vacancies, the root mean square difference was 5% in HSE06 and DD-PBE0, 10% in r²SCAN and 14% in HISS.", "lab_check": "We found no measured barrier or rate that is known to be this defect's, so these values are unchecked. Models of films' anneals and transistors' drift that were built on like calculations have missed their tests against measurements.", "cell": {"atoms": "In36 Ga18 Zn18 O99", "side_Å": 12.94, "film's_density_g/cm³": 6.1}, "site": "cell 8, site 126 (InGa2), an O that was chosen at random, apart from its cell's others", "charges": [{"charge": "+1", "start": {"vacant_O_site_in_the_perfect_film": {"its_metals_(and_how_many_O_each_has)": "Ga at 1.83 Å (4 O), Ga at 1.95 Å (5 O), In at 2.16 Å (6 O)", "Bader_charge_e": -1.33, "electron's_potential_energy_over_the_mean_at_O_eV": 0.12}, "hydrogen_is": "H on metal", "hydrogen": [{"nearest_O_Å": 2.586, "its_metals": "Ga at 1.63 Å (3 O), In at 2.14 Å (5 O)", "Bader_charge_e": -0.46}]}, "search": "36 relaxations at neighbouring places, 22 NEBs and 27 saddles", "ionising": "It can give electrons to the conduction band, as it becomes a hydroxyl. In r²SCAN the lowest such way found has its top 1.16 eV over the start. That is only an upper bound, and has no rate, since the band lies well over its true edge at this k-point.", "hops": [{"hop": "H moves among the metals", "saddles_on_the_way": 2, "H_moves_Å": [2.02], "film's_change": {"furthest_move": "O by 1.62 Å", "move_over_0.5_Å": "4 O and 2 Zn", "bonds_broken": "3 In–O and 2 Zn–O", "bonds_made": "1 In–O, 1 Ga–O and 1 Zn–O"}, "saddle": {"its_unstable_mode_moves_most": "H", "hydrogen": [{"nearest_O_Å": 2.299, "its_metals": "In at 1.72 Å (5 O)", "Bader_charge_e": -0.35}], "atoms_within_3.5_Å_of_the_moving_H_xyz": "H 0.00 0.00 0.00; In -1.24 -0.44 1.11; O 2.15 -0.39 0.71; O 0.75 0.67 -2.07; Ga 2.03 0.81 -0.75; Zn -1.19 1.74 -1.39; O -2.49 0.05 -0.62; O -0.12 2.77 0.06; O 0.13 -0.60 2.86; O -0.52 -2.83 0.92; Ga 1.82 -0.07 2.47; Zn -2.15 -0.64 -2.43; O -0.63 -1.85 -2.69; O -2.01 1.38 2.32; In -0.29 -3.24 -1.14", "imaginary_wavenumber_cm⁻¹": 116}, "end": {"hydrogen_is": "H on metal", "hydrogen": [{"nearest_O_Å": 2.503, "its_metals": "In at 1.82 Å (4 O), In at 1.99 Å (5 O)", "Bader_charge_e": -0.41}]}, "end_over_the_start_eV": {"r²SCAN": 0.26, "HSE06": 0.21, "DD-PBE0": 0.21, "HISS": 0.15, "HSE06, relaxed": 0.21}, "barrier_eV": {"r²SCAN": 0.54, "HSE06": 0.52, "DD-PBE0": 0.53, "HISS": 0.55, "HSE06, relaxed": 0.51}, "barrier's_range_across_methods": {"eV": 0.04, "percent_of_their_mean": 8}, "zero-point_change_eV": 0.0, "other_saddles_that_slow_it": [{"over_r²SCAN's_highest_eV": {"r²SCAN": -0.01, "HSE06": 0.04, "DD-PBE0": 0.04, "HISS": 0.1}, "imaginary_wavenumber_cm⁻¹": 86, "zero-point_change_eV": -0.01, "prefactor_THz": {"100 °C": 5.1, "250 °C": 5.0, "400 °C": 4.9}}], "rates": {"100 °C": {"prefactor_THz": 8.7, "log10_of_the_rate_per_second": {"r²SCAN": 5.3, "HSE06": 5.1, "DD-PBE0": 5.0, "HISS": 3.8, "HSE06, relaxed": 5.2}, "range_in_decades": 1.5, "H's_rate_over_D's": 1.1}, "250 °C": {"prefactor_THz": 9.5, "log10_of_the_rate_per_second": {"r²SCAN": 7.4, "HSE06": 7.3, "DD-PBE0": 7.2, "HISS": 6.4, "HSE06, relaxed": 7.3}, "range_in_decades": 1.0, "H's_rate_over_D's": 1.1}, "400 °C": {"prefactor_THz": 10.0, "log10_of_the_rate_per_second": {"r²SCAN": 8.5, "HSE06": 8.4, "DD-PBE0": 8.4, "HISS": 7.8, "HSE06, relaxed": 8.5}, "range_in_decades": 0.8, "H's_rate_over_D's": 1.1}}, "notes": ["Its rates, and H's over D's (in r²SCAN), count the other saddle given too, while the barrier and the prefactor beside them are those of r²SCAN's highest alone. A height over it is from single points at both saddles, as the search left them, with spin tested only at a narrow gap. Relaxed HSE06 takes HSE06's."]}, {"hop": "from H on metal to a hydroxyl", "saddles_on_the_way": 1, "H_moves_Å": [1.42], "film's_change": {"furthest_move": "Ga by 0.34 Å"}, "saddle": {"its_unstable_mode_moves_most": "H", "hydrogen": [{"nearest_O_Å": 1.28, "next_O_Å": 2.58, "between_those_O_Å": 2.61, "nearest_O's_metals": "Ga at 1.91 Å (4 O), In at 2.04 Å (5 O), Zn at 2.05 Å (4 O)", "Bader_charge_e": 0.04}], "atoms_within_3.5_Å_of_the_moving_H_xyz": "H 0.00 0.00 0.00; O 0.72 -0.81 0.69; Ga 0.29 1.47 -1.15; Ga 0.65 0.42 2.16; In -2.28 0.16 0.49; O -1.12 0.05 2.33; In 2.10 -1.38 -0.69; O 1.82 0.31 -1.87; O -1.78 -2.14 0.30; Zn -0.15 -2.59 1.20; O -0.70 1.28 -2.69; O 0.60 -2.29 -2.02; O 0.80 2.22 2.10; O 1.32 2.97 -0.78", "imaginary_wavenumber_cm⁻¹": 1278}, "end": {"hydrogen_is": "a hydroxyl", "hydrogen": [{"nearest_O_Å": 0.997, "next_O_Å": 2.46, "between_those_O_Å": 2.83, "nearest_O's_metals": "Ga at 1.98 Å (4 O), In at 2.07 Å (5 O), Zn at 2.11 Å (4 O)", "Bader_charge_e": 0.5}], "trapped_electrons": {"of_the_highest_filled_level": "Ga with 3 O has 17% (and gains 0.62 e), In with 5 O has 12% (and gains 0.43 e)", "closest_of_those_metals": "Ga–In at 3.10 Å, against 3.63 in the perfect film"}}, "end_over_the_start_eV": {"r²SCAN": 0.92, "HSE06": 0.88, "DD-PBE0": 0.91, "HISS": 1.12, "HSE06, relaxed": 0.86}, "barrier_eV": {"r²SCAN": 1.17, "HSE06": 1.21, "DD-PBE0": 1.25, "HISS": 1.48, "HSE06, relaxed": 1.21}, "barrier's_range_across_methods": {"eV": 0.31, "percent_of_their_mean": 25}, "zero-point_change_eV": -0.07, "rates": {"100 °C": {"prefactor_THz": 100.0, "log10_of_the_rate_per_second": {"r²SCAN": -1.7, "HSE06": -2.4, "DD-PBE0": -2.8, "HISS": -6.0, "HSE06, relaxed": -2.4}, "range_in_decades": 4.2, "H's_rate_over_D's": 3.0}, "250 °C": {"prefactor_THz": 40.0, "log10_of_the_rate_per_second": {"r²SCAN": 2.4, "HSE06": 1.9, "DD-PBE0": 1.6, "HISS": -0.7, "HSE06, relaxed": 1.9}, "range_in_decades": 3.0, "H's_rate_over_D's": 2.1}, "400 °C": {"prefactor_THz": 27.0, "log10_of_the_rate_per_second": {"r²SCAN": 4.7, "HSE06": 4.4, "DD-PBE0": 4.1, "HISS": 2.4, "HSE06, relaxed": 4.3}, "range_in_decades": 2.3, "H's_rate_over_D's": 1.8}}}, {"hop": "from H on metal to a hydroxyl", "saddles_on_the_way": 1, "H_moves_Å": [1.82], "film's_change": {"furthest_move": "Ga by 0.27 Å"}, "saddle": {"its_unstable_mode_moves_most": "H", "hydrogen": [{"nearest_O_Å": 1.339, "next_O_Å": 2.6, "between_those_O_Å": 3.09, "nearest_O's_metals": "In at 2.19 Å (6 O), Zn at 2.22 Å (6 O), In at 2.23 Å (5 O), In at 2.27 Å (6 O)", "its_metals": "Ga at 1.83 Å (3 O), In at 2.32 Å (5 O)", "Bader_charge_e": -0.02}], "atoms_within_3.5_Å_of_the_moving_H_xyz": "H 0.00 0.00 0.00; O -0.33 1.27 -0.25; Ga 1.45 -0.58 -0.96; In -1.22 -1.84 0.72; Zn -1.57 0.40 -1.88; O 0.37 -0.79 -2.45; O 2.34 1.00 -0.55; In 1.32 2.02 1.11; O -2.10 0.05 1.89; O -2.46 -1.32 -0.95; O 1.82 0.23 2.32; In -2.04 1.98 0.93; O -0.08 -1.96 2.55; Ga 1.68 -1.59 2.25; Zn -0.75 -0.36 3.30; O -3.05 1.29 -0.81; O -0.41 2.70 2.06; In -0.01 3.05 -1.56; O 1.77 -2.85 0.91", "imaginary_wavenumber_cm⁻¹": 1392}, "end": {"hydrogen_is": "a hydroxyl", "hydrogen": [{"nearest_O_Å": 0.992, "next_O_Å": 2.6, "between_those_O_Å": 2.7, "nearest_O's_metals": "In at 2.19 Å (6 O), In at 2.24 Å (5 O), In at 2.29 Å (6 O), Zn at 2.37 Å (6 O)", "Bader_charge_e": 0.48}], "trapped_electrons": {"of_the_highest_filled_level": "Ga with 3 O has 17% (and gains 0.66 e), In with 5 O has 11% (and gains 0.39 e)", "closest_of_those_metals": "Ga–In at 3.21 Å, against 3.63 in the perfect film"}}, "end_over_the_start_eV": {"r²SCAN": 0.94, "HSE06": 0.92, "DD-PBE0": 0.95, "HISS": 1.15, "HSE06, relaxed": 0.9}, "barrier_eV": {"r²SCAN": 1.33, "HSE06": 1.4, "DD-PBE0": 1.44, "HISS": 1.68, "HSE06, relaxed": 1.4}, "barrier's_range_across_methods": {"eV": 0.35, "percent_of_their_mean": 24}, "zero-point_change_eV": -0.08, "rates": {"100 °C": {"prefactor_THz": 870.0, "log10_of_the_rate_per_second": {"r²SCAN": -3.0, "HSE06": -3.9, "DD-PBE0": -4.5, "HISS": -7.8, "HSE06, relaxed": -3.9}, "range_in_decades": 4.8, "H's_rate_over_D's": 4.3}, "250 °C": {"prefactor_THz": 240.0, "log10_of_the_rate_per_second": {"r²SCAN": 1.6, "HSE06": 0.9, "DD-PBE0": 0.6, "HISS": -1.8, "HSE06, relaxed": 0.9}, "range_in_decades": 3.4, "H's_rate_over_D's": 2.3}, "400 °C": {"prefactor_THz": 150.0, "log10_of_the_rate_per_second": {"r²SCAN": 4.2, "HSE06": 3.7, "DD-PBE0": 3.4, "HISS": 1.6, "HSE06, relaxed": 3.7}, "range_in_decades": 2.6, "H's_rate_over_D's": 1.9}}}]}], "note_on_the_runs": "A run of rough relaxations has up to four, with the time of all and the steps of the longest.", "run_times": ["rough r²SCAN relaxations of a search, in our DFT code, 9 runs (171 atoms): 306 to 702 s each on 8 vCPUs (AMD EPYC, Intel Xeon).", "rough r²SCAN bands, with their saddles and descents, in our DFT code, 22 runs (171 atoms): 206 to 2,107 s each on 8 vCPUs (AMD EPYC, Intel Xeon).", "r²SCAN saddle search and single point, in our DFT code, 4 runs (171 atoms): 337 to 455 s each on 8 vCPUs (AMD EPYC).", "single points in HSE06, DD-PBE0, HISS, with the search for lower states, in our DFT code, 6 runs (171 atoms): 39 to 104 s each on one H200.", "HSE06 saddle search and single point, in our DFT code, 3 runs (171 atoms): 28 to 32 s each on one H200.", "r²SCAN relaxation and single point, in our DFT code, 3 runs (171 atoms): 202 to 312 s each on 8 vCPUs (AMD EPYC).", "HSE06 relaxation and single point, in our DFT code, 3 runs (171 atoms): 22 to 24 s each on one H200.", "the whole cell's rough r²SCAN force constants, by finite differences, in our DFT code, 4 runs (171 atoms): 188 to 250 s each on one H200.", "the whole cell's rough r²SCAN force constants, by finite differences, in our DFT code (171 atoms): 215 s on one H100.", "single points in r²SCAN, HSE06, DD-PBE0, HISS, with the search for lower states, in our DFT code, 2 runs (171 atoms): 49 to 61 s each on one H100."]}